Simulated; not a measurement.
{"formula": "CePt3Be2", "space_group": "P6/mmm", "property": "magnetic ground state among collinear orders", "method": {"name": "r²SCAN", "program": "dft", "known_error": "On compounds of Ce, Yb and the actinides in our tests, it told rightly whether a magnet has a net moment or is an antiferromagnet in 29 of 41, and gave moments to 30 of 43 that have no magnetic order. Its competing phases and elements may have used any of our builds. Put on one zero, their energies agreed within 0.13 meV per atom in nine of ten, but about one magnetic run in fifty ended in another state."}, "notes": ["The moments are spins alone, and a site's is that within a sphere whose radius is about 0.4 of its atom's shortest bond.", "The values with spin–orbit coupling rest on a further run, with no atom moved and the spins started along c. All the others leave it out. A small change in Ce's spin doesn't show that the coupling matters little.", "r²SCAN leaves the 4f electron of trivalent Ce at the Fermi level, which can make an insulator a metal. A partly filled 4f shell has several states in r²SCAN, and a calculation can end in one that is up to 0.1 eV per atom above the lowest.", "r²SCAN can give a metal moments that are too large, or that the real one lacks, and can choose the wrong order.", "The moment on Ce is the spin alone, without the orbital moment, which opposes the spin and is usually larger."], "caution": "Some of these results are doubtful; see the notes after them.", "values": {"magnetic_order": "antiferromagnetic", "kind_of_order_is_decided_in_this_method": true, "net_moment_μB_per_formula_unit": 0.0, "site_moments_μB": {"Ce": [0.94, -0.94]}, "with_spin_orbit": {"sizes_of_spin_moments_μB": {"Ce": 0.91}}, "without_it_on_the_same_k_points": {"sizes_of_spin_moments_μB": {"Ce": 0.94}}, "list_of_orders": [{"order": "the ground state's order (spins opposed in half of the Ce–Ce pairs at 3.50 Å and 2/3 at 5.51 Å)", "energy_meV_per_magnetic_atom": -27}, {"order": "parallel spins", "energy_meV_per_magnetic_atom": 0}, {"order": "spins opposed in none of the Ce–Ce pairs at 3.50 Å and 2/3 at 5.51 Å", "energy_meV_per_magnetic_atom": 1.9}, {"order": "spins opposed in all of the Ce–Ce pairs at 3.50 Å and 2/3 at 5.51 Å", "energy_meV_per_magnetic_atom": 9.1}]}, "structure": {"cell": {"a": 5.495, "c": 3.532}, "sites": [["Ce", "1a", 0, 0, 0], ["Pt", "3g", 0.5, 0, 0.5], ["Be", "2c", "1/3", "2/3", 0]], "relaxed_in": "r²SCAN", "starting_structure": "a guess, made by putting other elements into another crystal's structure, and relaxing or resizing it with learned potentials"}, "ground_state": {"method": "r²SCAN", "program": "dft", "energy_above_hull_meV_per_atom": 0}, "notes_on_the_results": {"notes": ["By their coarse meshes of k-points, the list's energies can be several meV off.", "Spins are opposed in half of the Ce–Ce pairs at 3.53 Å. The spins form (111) layers 2.2 Å apart, two up and two down.", "This is the lowest state found from seven collinear starts. The list's distances and energies, per Ce, are from rougher runs with fewer k-points, on the structure relaxed from parallel spins. With the two compared states relaxed and with the full k-points, this state lies 25 meV per Ce below parallel spins. The list leaves out further states, from +9.6 up."]}}